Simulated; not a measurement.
{"reaction": "Hf(CH3O)3Cp + C6H5OH → Hf(OC6H5)(CH3O)2Cp + CH3OH", "site": "C6H5OH stands for a phenolic hydroxyl. The surface is an oxidised carbon mask, or a resist.", "what": "Exchange. It breaks Hf–O and H–O, and makes Hf–O and H–O.", "abbreviations": {"Cp": "cyclopentadienyl, C5H5"}, "about": "In area-selective deposition, unwanted growth often starts at a few sites or flaws of the surface that should stay bare. This is one first reaction at such a site, of a precursor, a fragment of one, an inhibitor, a co-reactant or a by-product. The second reactant is a small molecule that stands for one site of a surface, and its other groups only cap the bonds that would go on into the solid. It's free in the gas, so it lacks the solid's stiffness, crowding and neighbouring sites, and a cap that bends round and binds can set a value or a trend. Each molecule is taken as a monomer, though some dimerise, as many of Al's do. The entropies and rates are those of two free molecules, so they don't give a chance of sticking to a surface. The reaction was listed by rule, so the same pair may react faster in another way, and its molecules may never have been made. A complex may be held by a cap, and needn't be the lowest. Formulas show which atoms were joined at the start, and no multiple bonds.", "method": {"program": "PySCF 2.15.1, in Gaussian basis sets with density fitting. Elements beyond Kr have scalar-relativistic core potentials, and lighter ones no relativity.", "search": "The learned potential OrbMol-v2 searched each molecule's shapes, conformers and spins. It sought the path from random guesses with the bonds half made, and by drawing the free molecules together, and followed each saddle down on both sides. Isomers of one complex are taken to interconvert freely.", "structures": "The lowest few forms of each molecule and the lowest path's saddles were relaxed in ωB97X-D3(BJ), in def2-TZVP with def2-SVP on C and H. So were that path's intermediates, and the reactants' complex and the deepest one where the potential binds them by over 34 kJ/mol, in one whole spin. That functional also gave the harmonic vibrations (by finite differences), the dipoles, the Mayer bond orders and the Hirshfeld charges, whose free atoms are spherical, spin-restricted Hartree–Fock ones.", "energies": "Single points on those structures in def2-TZVPD, with no counterpoise correction. ωB97M-V is the main method, and each molecule has the spin that is lowest in it. Open shells are unrestricted, and so is a singlet saddle, pair's complex or molecule with a partly filled d shell, where ωB97X-D3(BJ) finds that lower. Those states were tested for stability only in that functional, from which the others start. The d⁰ molecules of Cr, Ru and Os were tested too, unless a doubt says otherwise, but are taken as open shells only where all four functionals prefer that by 8 kJ/mol or more, since exact exchange favours it. Other singlet molecules are restricted and untested. r²SCAN has no exact exchange, and usually puts barriers too low. Spin–orbit coupling is left out, but for the levels of free O, OH and halogen atoms, which are from separate first-order PBE0 runs in our DFT code.", "thermal_terms": "Ideal gases at 1 bar, of rigid rotors with unscaled harmonic vibrations, each in one conformer. The entropy of modes under about 100 cm⁻¹ is damped by Grimme's formula. All the methods share these terms.", "rates": "Transition-state theory from the free reactants over each saddle, with Eckart's tunnelling. That is in series with their meeting, as hard spheres 5 Å across, and with the products' parting, by detailed balance with such a meeting (or for a single product, with its falling apart at kT/h). They're forward rates, in the limit of high pressure, with any complex in a steady state. An error of 10 kJ/mol changes one eightfold at 300 °C. The shared entropies' error can be tenfold too, and isn't in the spread."}, "known_errors": ["Against measurements on small molecules, ωB97M-V missed three of our five marks. Its reaction enthalpies are off by 7 kJ/mol on average (8%) in 27 cases with no transition metal, which passed, and by 20 (24%) in 14 with one, which missed. Its 16 rates of abstraction are off threefold on average, which passed. Its 12 other rates are off twentyfold, and their changes between like cases by 106%, which missed. The worst are its only two of transition metals: Ti(NMe2)4 with NH3 is ten million times too slow, for no known reason, and Fe(CO)4 with H2, which changes spin, 20,000 times too fast. Its 20 activation energies are off by 7 kJ/mol (42%), which missed. In that order CCSD(T), which lacks that Ti case, is off by 6%, 16%, elevenfold, eightfold and 21%. Four more cases have no calculated rate. Nearly all the rates are of silanes and germanes, and none is of Mo, W, Ru, Rh or Ir, nor of an exchange between centres, a silylation, an addition to an oxo or a transfer of O.", "In 47 random cases with a rate, most of them small, a separate search from other random starts gave one over ten times higher in 1 (2%), by 300,000 times, and over ten times lower in 2.", "DFT refines only the potential's lowest saddle for a stage, unless that fails. ", "No site's model was checked against a measurement on a surface. So a small difference between two sites may be chance."], "molecules": {"Hf(CH3O)3Cp": {"spin": "singlet", "reacting_bonds": ["Hf–O 1.94 Å, order 1.02"], "charges_e": ["Hf +0.73"], "dipole_D": 1.52, "symmetry_number": 1}, "C6H5OH": {"spin": "singlet", "reacting_bonds": ["H–O 0.96 Å, order 0.96"], "dipole_D": 1.35, "symmetry_number": 1}, "Hf(OC6H5)(CH3O)2Cp": {"spin": "singlet", "reacting_bonds": ["Hf–O 1.98 Å, order 0.91"], "charges_e": ["Hf +0.73"], "dipole_D": 2.52, "symmetry_number": 1}, "CH3OH": {"spin": "singlet", "reacting_bonds": ["H–O 0.96 Å, order 0.98"], "dipole_D": 1.78, "symmetry_number": 1}}, "reaction_enthalpy_at_298_K_kJ_mol": {"ωB97M-V": -12.3, "PW6B95-D3(BJ)": -11.9, "PBE0-D3(BJ)": -12.4, "r²SCAN-D4": -9.9, "range": "2.5 kJ/mol, 22% of their mean size", "signs": "agree"}, "of_which_zero_point_kJ_mol": -0.6, "reaction_entropy_at_298_K_J_mol_K": -18.7, "ωB97M-V_reaction_free_energy_at_1_bar_kJ_mol": {"100 °C": -5.1, "200 °C": -2.8, "300 °C": -0.4, "400 °C": 2.0}, "paths": [{"whole_spin": "singlet", "tries": 224, "path": "The lowest found. A lower one may exist.", "stages": [{"saddle_between": "the reactants' complex and the products' complex, by descents on the potential, whose saddle is like this one", "imaginary_mode_cm-1": "696i", "enthalpy_over_the_free_reactants_at_298_K_kJ_mol": {"ωB97M-V": -22.8, "PW6B95-D3(BJ)": -15.0, "PBE0-D3(BJ)": -22.6, "r²SCAN-D4": -26.9, "range": "11.9 kJ/mol, 55% of their mean size", "signs": "agree"}, "of_which_zero_point_kJ_mol": -4.4, "entropy_at_298_K_J_mol_K": -202.5, "parting": ["Hf–O 2.17 Å, order 0.56", "H–O 1.20 Å, order 0.47"], "forming": ["Hf–O 2.33 Å, order 0.39", "H–O 1.20 Å, order 0.48"], "charge_on_the_first_reactants_atoms_e": 0.07, "structure_Å": "Hf 0.00 0.00 0.00; C 0.15 -1.30 3.00; H -0.72 -1.14 3.66; H 0.43 -2.37 3.06; H 0.99 -0.70 3.40; O -0.14 -0.95 1.68; C -2.96 0.47 1.32; H -3.61 1.32 1.60; H -2.55 0.02 2.23; H -3.57 -0.29 0.80; O -1.91 0.92 0.49; C 0.48 -2.01 -2.43; H -0.39 -1.81 -3.09; H 0.65 -3.10 -2.43; H 1.37 -1.53 -2.87; O 0.23 -1.56 -1.14; C 1.31 1.87 1.03; H 0.93 2.30 1.96; C 2.19 0.76 0.93; H 2.60 0.19 1.76; C 2.42 0.51 -0.45; H 3.03 -0.30 -0.86; C 1.67 1.46 -1.19; H 1.61 1.52 -2.28; C 0.99 2.30 -0.28; H 0.32 3.11 -0.55; O -1.37 0.77 -1.71; H -1.98 1.00 -0.71; C -1.27 1.71 -2.68; C -1.83 2.99 -2.50; H -2.35 3.22 -1.57; C -1.70 3.95 -3.51; H -2.14 4.94 -3.36; C -1.03 3.66 -4.70; H -0.94 4.41 -5.48; C -0.48 2.38 -4.87; H 0.05 2.14 -5.80; C -0.60 1.41 -3.87; H -0.18 0.41 -4.01"}], "lowest_complexes_found": [{"what": "the products' complex", "enthalpy_over_the_free_reactants_at_298_K_kJ_mol": {"ωB97M-V": -55.6, "PW6B95-D3(BJ)": -50.3, "PBE0-D3(BJ)": -45.4, "r²SCAN-D4": -50.2, "range": "10.2 kJ/mol, 20% of their mean size", "signs": "agree"}, "entropy_at_298_K_J_mol_K": -209.1, "parting": ["Hf–O 2.35 Å, order 0.34", "H–O 3.47 Å, order 0.00"], "forming": ["Hf–O 2.02 Å, order 0.85", "H–O 0.97 Å, order 0.94"], "charge_on_the_first_reactants_atoms_e": 0.13}, {"what": "the reactants' complex", "enthalpy_over_the_free_reactants_at_298_K_kJ_mol": {"ωB97M-V": -44.5, "PW6B95-D3(BJ)": -40.6, "PBE0-D3(BJ)": -42.7, "r²SCAN-D4": -41.5, "range": "3.9 kJ/mol, 9% of their mean size", "signs": "agree"}, "entropy_at_298_K_J_mol_K": -191.2, "parting": ["Hf–O 2.01 Å, order 0.81", "H–O 0.99 Å, order 0.92"], "forming": ["Hf–O 3.97 Å, order 0.00", "H–O 1.72 Å, order 0.09"], "charge_on_the_first_reactants_atoms_e": 0.06}]}], "rates": {"°C": [100, 200, 300, 400], "log10_rate_constant_cm3_per_molecule_and_s": {"ωB97M-V": [-13.9, -14.4, -14.8, -15.0], "PW6B95-D3(BJ)": [-15.0, -15.3, -15.5, -15.6], "PBE0-D3(BJ)": [-13.9, -14.4, -14.8, -15.0], "r²SCAN-D4": [-13.3, -14.0, -14.4, -14.6], "range": [1.7, 1.3, 1.1, 1.0]}, "ωB97M-V_log10_chance_per_collision": [-4.3, -4.9, -5.3, -5.5], "ωB97M-V_limited_at_300_°C_by": "a saddle", "ωB97M-V_tunnelling_factor_at_the_highest_saddle": [1.0, 1.0, 1.0, 1.0]}, "doubts": ["Some of these results are doubtful; see the notes after them."], "notes_on_the_results": {"doubts": ["Its highest saddle lies below the free reactants in electronic energy, where transition-state theory overstates the rate. No barrier was sought on the way into the complex before it."]}, "run_times": ["search over shapes, conformers and spins, with the learned potential OrbMol-v2, 2 runs (26 to 33 atoms): 138 to 206 s each on 16 vCPUs (AMD EPYC).", "ωB97X-D3(BJ) relaxations and vibrations, and single points in four functionals, in PySCF, 2 runs (26 to 33 atoms): 2,390 to 6,065 s each on 16 vCPUs (AMD EPYC, Intel Xeon).", "search over shapes, conformers and spins, with the learned potential OrbMol-v2, 2 runs (6 to 13 atoms): 12 to 37 s each on 4 vCPUs (AMD EPYC).", "ωB97X-D3(BJ) relaxations and vibrations, and single points in four functionals, in PySCF, 2 runs (6 to 13 atoms): 31 to 454 s each on 4 vCPUs (AMD EPYC, Intel Xeon).", "search for a reaction's path, with the learned potential OrbMol-v2, 2 runs (39 atoms): 1,662 to 1,697 s each on 16 vCPUs (Intel Xeon).", "ωB97X-D3(BJ) saddle search and vibrations, and single points in four functionals, in PySCF (39 atoms): 6,004 s on 32 vCPUs (AMD EPYC).", "ωB97X-D3(BJ) relaxation of a complex, its vibrations, and single points in four functionals, in PySCF, 2 runs (39 atoms): 8,863 to 9,246 s each on 32 vCPUs (AMD EPYC)."]}